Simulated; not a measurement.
{"film": "amorphous In–Ga–Zn oxide (In:Ga:Zn = 2:3:1)", "defect": "one added F", "series": "Added F atoms in amorphous In–Ga–Zn oxide (In:Ga:Zn = 2:3:1), from site to site", "method": "Plane-wave PAW DFT in our DFT code, at the one k-point (¼, ¼, ¼) and at the film's own fixed lattice. r²SCAN found the structures, with the middle of a smooth cutoff at 330 eV in the searches and then at 540 eV. HSE06, DD-PBE0 and HISS are single points at those structures, at 510 eV. DD-PBE0 has 1/ε∞ = 0.282 of exact exchange, by the film's calculated ε∞, and HISS is a double range-separated hybrid. An even number of electrons was relaxed without spin, and then tested for a lower magnetic state in r²SCAN, but not in the hybrids. \"HSE06, relaxed\" is no single point, but has each structure converged again in HSE06. At each charge DFT relaxed starting structures about the site. Where a first round of those gave a form of the wanted sort, with an even number of electrons, a learned potential proposed more. The lowest form of that sort was taken, which needn't be the lowest in the cell. Where hops were searched, it then settled, step by step, into any lower minimum that it reaches with its charge kept, either over less than 0.2 eV or, if that minimum is no hop away, by a way no higher than its lowest hop. The film wasn't annealed about it. Only the ion F⁻ was searched, between the film's atoms or in the place of an O that it pushes out. The first starts lay within about 3.5 Å of the chosen O, and were followed wherever they relaxed to. A hop moves the defect by over 1.5 Å, or changes which anions are bonded to each other. It keeps its charge all the way, and in r²SCAN has a barrier back of at least 0.15 eV. Ways on which the charge leaves for a band weren't aimed at, and don't count. A move of under 2.5 Å counts only if the ion both loses a metal and gains one. Changing places with an O was hardly searched. A hop may only cross the void that it's in, and leaving that can take several times as much, so the lowest doesn't show how mobile it is. A hop's barrier is r²SCAN's highest saddle over the start, with no zero-point energy or correction for images. Where it has several, those within 0.1 eV of that one were tested too, and some lower ones, as where its prefactor is large. Its rate adds the waiting time over any of them that lengthens the wait by a quarter or more in some method. An untested one may still be the slowest. A rate is along that one way, and counts no time in any minimum but the start. A hop's end may fall further. A single hop may be undone, so these aren't the activation energies of diffusion. Climbing-image nudged elastic bands (NEBs) ran towards the likeliest neighbouring minima. A saddle was sought at each hump, and any that converged was relaxed down both sides, until saddles, or NEBs with no hump, joined the two ends, or a few rounds had run. The lowest hops found are given, with each sort of end in turn. Rates are from harmonic transition-state theory with quantum modes and no thermal expansion, times Skodje and Truhlar's tunnelling factor for a parabolic barrier. A prefactor is one saddle's rate divided by exp(−barrier/kT), so it includes the zero-point energy, which the barrier leaves out. Every method's rate has r²SCAN's prefactor, in which any other mode within 15 cm⁻¹ of zero counts as 15. The modes are the whole cell's, at the lower cutoff. Structures and charges are r²SCAN's. A way that was still unjoined after a few rounds of NEBs was dropped, unless those put it under every joined hop, in which case more were run. In, Ga and Zn count as bonded to O, F or N within 2.65, 2.35 and 2.5 Å, and to Cl within 0.35 more. Two anions are bonded within 2.1 Å, or 2.3 with Cl. A metal's count of O leaves out an added O₂. Its bond to O is broken or made if it passes that length by 0.15 Å on both sides.", "film's_making": "The film is modelled by 8 cubic, periodic and stoichiometric cells of 174 atoms, with no surface and no hydrogen of their own. A learned potential cooled each from a melt, at 10 K/ps from 1,900 to 700 K, at no pressure. r²SCAN relaxed the cells to zero pressure, though a cube keeps a shear stress of about 1 GPa, and aged them: it put a vacancy (neutral, and +2) or a proton at each O, or a hydride beside each metal atom, relaxed, undid that and relaxed again, and kept any form that was over 0.04 eV lower with no O–O or metal–metal bond. A wider search can still find lower ones. A sputtered or ALD film isn't made so, and its structure may differ.", "known_errors": "At 14 sites of seven such defects in two compositions, r²SCAN's search was repeated with about twice the starts and paths. Two, of F and Cl in an O's place, found lower starts and hadn't ended. Of the others' 14 lowest barriers, eight stayed within 0.05 eV, and six fell, by 3 to 23%, so a lower hop is often missed. Converged again in cells four times as large, in r²SCAN at the lower cutoff, 13 barriers moved by 0.06 eV (root mean square; 4% of their mean), and one of them by about 20%. Another, which moves 26 atoms, didn't converge there. At the same structures, 94 r²SCAN barriers, none of them O₂'s, differed in VASP by 0.05 eV (root mean square; 4% of their mean), and the oxide ion's by 9%. Against the RPA at the same structures, 131 barriers of F, Cl, N₂ and the oxide ion differed by 8% in r²SCAN, 4% in HSE06, 5% in DD-PBE0 and 14% in HISS (root mean squares, over their mean of 1.3 eV). These defects' prefactors weren't tested, and nor was the harmonic approximation.", "lab_check": "We know of no measured barrier or rate that is surely this defect's, so these values are unchecked.", "cell": {"atoms": "In24 Ga36 Zn12 O102", "side_Å": 12.98, "film's_density_g/cm³": 5.81}, "site": "cell 2, site 158, an O that was chosen at random, apart from its cell's others", "charges": [{"charge": "−1", "start": {"it_is": "a fluoride ion", "its_anions": [{"atom": "F", "its_metals_(and_how_many_O_each_has)": "In at 2.09 Å (5 O), In at 2.23 Å (5 O)", "Bader_charge_e": -0.79}]}, "search": "21 relaxations at neighbouring places, 31 NEBs and 11 saddles, some of which may be the same", "hops": [{"hop": "F moves to another place", "its_move_Å": 4.26, "its_metals": {"kept": "none", "lost": "In2", "gained": "InGa"}, "saddles_on_the_way": 2, "film's_change": {"furthest_move": "F by 4.26 Å", "move_over_0.5_Å": "1 F and 4 O", "bonds_broken": "1 In–O, 1 Ga–O and 1 Zn–O", "bonds_made": "1 In–O and 1 Zn–O"}, "saddle": {"its_unstable_mode_moves_most": "O", "its_anions": [{"atom": "F", "its_metals_(and_how_many_O_each_has)": "Ga at 2.00 Å (4 O), In at 2.21 Å (5 O), In at 2.42 Å (5 O)", "Bader_charge_e": -0.78}], "moving_O's_metals": "Ga at 1.81 Å (4 O), In at 2.06 Å (5 O)", "atoms_within_3.5_Å_of_the_moving_O_xyz": "O 0.00 0.00 0.00; Ga -1.09 -1.36 -0.48; In 0.13 1.84 -0.91; Ga 0.44 1.03 2.35; F 0.16 -2.56 0.51; O 0.68 2.48 1.22; O 0.10 0.80 -2.86; O 0.97 -0.65 2.74; In 2.04 -2.20 -0.61; O -2.20 -0.94 -1.95; O -2.37 -2.19 0.56; O 2.57 -0.69 -1.92; O -1.30 0.81 2.92; O 2.22 2.25 -1.13", "imaginary_wavenumber_cm⁻¹": 84}, "end": {"it_is": "a fluoride ion", "its_anions": [{"atom": "F", "its_metals_(and_how_many_O_each_has)": "Ga at 1.85 Å (3 O), In at 2.05 Å (5 O)", "Bader_charge_e": -0.79}]}, "end_over_the_start_eV": {"r²SCAN": 0.86, "HSE06": 0.84, "DD-PBE0": 0.84, "HISS": 0.87, "HSE06, relaxed": 0.84}, "barrier_eV": {"r²SCAN": 1.76, "HSE06": 1.72, "DD-PBE0": 1.71, "HISS": 1.73, "HSE06, relaxed": 1.73}, "barrier's_range_across_methods": {"eV": 0.05, "percent_of_their_mean": 3}, "zero-point_change_eV": 0.02, "rates": {"100 °C": {"prefactor_THz": 2.7, "log10_of_the_rate_per_second": {"r²SCAN": -11.4, "HSE06": -10.8, "DD-PBE0": -10.7, "HISS": -11.0, "HSE06, relaxed": -10.9}, "range_in_decades": 0.7}, "250 °C": {"prefactor_THz": 3.2, "log10_of_the_rate_per_second": {"r²SCAN": -4.5, "HSE06": -4.1, "DD-PBE0": -4.0, "HISS": -4.2, "HSE06, relaxed": -4.1}, "range_in_decades": 0.5}, "400 °C": {"prefactor_THz": 3.4, "log10_of_the_rate_per_second": {"r²SCAN": -0.7, "HSE06": -0.4, "DD-PBE0": -0.3, "HISS": -0.4, "HSE06, relaxed": -0.4}, "range_in_decades": 0.4}}}, {"hop": "F moves to another place", "its_move_Å": 3.71, "its_metals": {"kept": "In", "lost": "In", "gained": "InZn"}, "saddles_on_the_way": 1, "film's_change": {"furthest_move": "F by 3.71 Å", "move_over_0.5_Å": "1 F, 4 O and 1 Zn", "bonds_broken": "1 In–O and 1 Zn–O", "bonds_made": "1 Ga–O and 1 Zn–O"}, "saddle": {"its_unstable_mode_moves_most": "F", "its_anions": [{"atom": "F", "its_metals_(and_how_many_O_each_has)": "In at 2.03 Å (4 O), In at 2.31 Å (5 O)", "Bader_charge_e": -0.79}], "atoms_within_3.5_Å_of_the_moving_F_xyz": "F 0.00 0.00 0.00; In -1.67 -0.01 1.16; In 1.50 1.72 -0.36; O 1.30 0.38 -2.11; O -0.41 2.25 -1.04; O 1.91 -1.62 0.35; O -1.23 -2.13 0.73; Zn -0.48 -0.80 -2.48; O 1.87 1.18 1.64; Ga 0.52 -2.68 0.90; Ga 2.25 -1.14 -1.42; O -2.90 -0.25 -0.48; O -2.05 2.06 1.26; In -2.49 1.42 -1.67; Ga 3.06 -0.30 1.33; O 3.38 0.27 -0.53; O 0.97 -2.09 -2.63", "imaginary_wavenumber_cm⁻¹": 69}, "end": {"it_is": "a fluoride ion", "its_anions": [{"atom": "F", "its_metals_(and_how_many_O_each_has)": "Zn at 2.15 Å (4 O), In at 2.18 Å (4 O), In at 2.23 Å (4 O)", "Bader_charge_e": -0.79}]}, "end_over_the_start_eV": {"r²SCAN": 1.18, "HSE06": 1.3, "DD-PBE0": 1.33, "HISS": 1.48, "HSE06, relaxed": 1.3}, "barrier_eV": {"r²SCAN": 2.03, "HSE06": 2.14, "DD-PBE0": 2.18, "HISS": 2.35, "HSE06, relaxed": 2.15}, "barrier's_range_across_methods": {"eV": 0.32, "percent_of_their_mean": 15}, "zero-point_change_eV": -0.04, "rates": {"100 °C": {"prefactor_THz": 16.0, "log10_of_the_rate_per_second": {"r²SCAN": -14.2, "HSE06": -15.7, "DD-PBE0": -16.2, "HISS": -18.5, "HSE06, relaxed": -15.9}, "range_in_decades": 4.3}, "250 °C": {"prefactor_THz": 14.0, "log10_of_the_rate_per_second": {"r²SCAN": -6.4, "HSE06": -7.5, "DD-PBE0": -7.8, "HISS": -9.5, "HSE06, relaxed": -7.6}, "range_in_decades": 3.0}, "400 °C": {"prefactor_THz": 13.0, "log10_of_the_rate_per_second": {"r²SCAN": -2.1, "HSE06": -2.9, "DD-PBE0": -3.2, "HISS": -4.5, "HSE06, relaxed": -3.0}, "range_in_decades": 2.4}}}], "barriers_of_the_other_hops_that_were_found,_in_r²SCAN_at_the_lower_cutoff_eV": [2.05, 2.09, 2.12, 2.14]}], "note_on_the_runs": "A run of rough relaxations has up to four, with the time of all and the steps of the longest.", "run_times": ["rough r²SCAN relaxations of a search, in our DFT code, 6 runs (175 atoms): 248 to 1,635 s each on 4 vCPUs (Intel Xeon).", "rough r²SCAN bands, with their saddles and descents, in our DFT code, 31 runs (175 atoms): 332 to 6,129 s each on 4 vCPUs (AMD EPYC, Intel Xeon).", "r²SCAN saddle search and single point, in our DFT code, 2 runs (175 atoms): 259 to 696 s each on 8 vCPUs (AMD EPYC, Intel Xeon).", "single points in HSE06, DD-PBE0, HISS, with the search for lower states, in our DFT code, 4 runs (175 atoms): 44 to 128 s each on one H100.", "HSE06 saddle search and single point, in our DFT code, 2 runs (175 atoms): 32 to 37 s each on one H100.", "r²SCAN relaxation and single point, in our DFT code, 2 runs (175 atoms): 532 to 628 s each on 8 vCPUs (Intel Xeon).", "HSE06 relaxation and single point, in our DFT code, 2 runs (175 atoms): 28 to 29 s each on one H100.", "the whole cell's rough r²SCAN force constants, by finite differences, in our DFT code, 3 runs (175 atoms): 222 to 229 s each on one H100."]}